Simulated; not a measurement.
{"series": "Single impacts of Ar at 25 eV on bare Si₀.₅Ge₀.₅(100), with buckled dimers (p(2×2)), along the normal", "what_changes": "the aim", "about": "These values are gathered from the members' own records, and the series may have further members that aren't given here. A pair of members is compared in the methods that have both. The methods disagree on it if two put it in opposite orders, each by more than any stated margin, and it's otherwise too close to tell if one is within that margin. Signs are counted likewise. A percentage is null where the mean size is within the margin. Agreement between methods doesn't show that they're right.", "quantities": [{"quantity": "the share of its energy that the projectile takes away, in %", "methods_and_checks": ["Each value is from one trajectory of a neutral atom into a slab at rest, by Born–Oppenheimer dynamics in VASP in the functional that is named. It hasn't been checked against measurements. The periodic cells are small, which can change what leaves and the damage. Such cells were tested against much larger ones with Ar, on a learned potential. Where either cell lost an atom off its top, both lost as many in about 70%. The counts of broken bonds differed by 28% of their mean. Bonds are judged by distance."], "members": [{"member": "a point 0.1 Å from the highest Si atom", "note": "In r²SCAN: The Ar is reflected, and keeps 2.35 eV (9.4% of its energy). Nothing else leaves within 452 fs. Once relaxed, atoms of the slab that have moved by over 1 Å: 1 Ge and 2 Si (the deepest began 5.9 Å beneath the host's top). The furthest move is 4.76 Å. Bonds between its remaining atoms that are broken: 7 Ge–Si, 2 Si–Si and 1 Ge–Ge. New ones: 6 Si–Si, 5 Ge–Si and 2 Ge–Ge (2.34 to 2.84 Å). Its own record lists a doubt.", "r²SCAN": 9.4}, {"member": "a point 0.1 Å from the highest atom, which is Ge", "note": "In r²SCAN: The Ar is reflected, and keeps 1.83 eV (7.3% of its energy). Nothing else leaves within 518 fs. Once relaxed, atoms of the slab that have moved by over 1 Å: 3 Ge and 2 Si (the deepest began 5.8 Å beneath the host's top), of which 1 took a like atom's place. The furthest move is 4.65 Å. Bonds between its remaining atoms that are broken: 5 Ge–Si, 3 Ge–Ge and 1 Si–Si. New ones: 7 Ge–Ge, 6 Ge–Si and 2 Si–Si (2.36 to 2.84 Å). Its own record lists a doubt.", "r²SCAN": 7.3}, {"member": "a point 0.1 Å from the middle of the widest gap between the top atoms", "note": "In r²SCAN: The Ar is reflected, and keeps 6.71 eV (26.8% of its energy). Nothing else leaves within 527 fs. Once relaxed, atoms of the slab that have moved by over 1 Å: 1 Ge and 1 Si (the deepest began 4.4 Å beneath the host's top). The furthest move is 2.50 Å. Bonds between its remaining atoms that are broken: 3 Si–Si and 3 Ge–Ge. New ones: 6 Ge–Si (2.41 to 2.43 Å). That is only a rearrangement, within 0.2 eV of the untouched slab's energy.", "r²SCAN": 26.8}, {"member": "point 1 of an evenly scattered sequence", "note": "In r²SCAN: The Ar is reflected, and keeps 4.76 eV (19.0% of its energy). Nothing else leaves within 538 fs. Once relaxed, atoms of the slab that have moved by over 1 Å: 1 Ge and 1 Si (the deepest began 0.9 Å beneath the host's top). The furthest move is 4.67 Å. Bonds between its remaining atoms that are broken: 2 Ge–Ge, 1 Ge–Si and 1 Si–Si. New ones: 2 Ge–Si, 2 Si–Si and 1 Ge–Ge (2.38 to 2.66 Å).", "r²SCAN": 19.0}, {"member": "point 2 of an evenly scattered sequence", "note": "In r²SCAN: The Ar is reflected, and keeps 1.84 eV (7.3% of its energy). Knocked out through the back: Ge. The impact reaches the slab's back, so the slab wasn't relaxed. Its own record lists a doubt.", "r²SCAN": 7.3}]}, {"quantity": "the projectile's greatest depth beneath the host's highest atom, in Å", "methods_and_checks": ["Each value is from one trajectory of a neutral atom into a slab at rest, by Born–Oppenheimer dynamics in VASP in the functional that is named. It hasn't been checked against measurements."], "members": [{"member": "a point 0.1 Å from the highest Si atom", "note": "Its own record lists a doubt.", "r²SCAN": -0.08}, {"member": "a point 0.1 Å from the highest atom, which is Ge", "note": "Its own record lists a doubt.", "r²SCAN": -1.27}, {"member": "a point 0.1 Å from the middle of the widest gap between the top atoms", "r²SCAN": 1.75}, {"member": "point 1 of an evenly scattered sequence", "r²SCAN": -0.1}, {"member": "point 2 of an evenly scattered sequence", "note": "Its own record lists a doubt.", "r²SCAN": 3.0}]}, {"quantity": "the greatest kinetic energy of any of the slab's atoms, in eV", "methods_and_checks": ["Each value is from one trajectory of a neutral atom into a slab at rest, by Born–Oppenheimer dynamics in VASP in the functional that is named. It hasn't been checked against measurements."], "members": [{"member": "a point 0.1 Å from the highest Si atom", "note": "Its own record lists a doubt.", "r²SCAN": 17.65}, {"member": "a point 0.1 Å from the highest atom, which is Ge", "note": "Its own record lists a doubt.", "r²SCAN": 20.69}, {"member": "a point 0.1 Å from the middle of the widest gap between the top atoms", "r²SCAN": 8.1}, {"member": "point 1 of an evenly scattered sequence", "r²SCAN": 12.46}, {"member": "point 2 of an evenly scattered sequence", "note": "Its own record lists a doubt.", "r²SCAN": 10.62}]}, {"quantity": "the potential energy at the step with the greatest force on the projectile, in eV", "methods_and_checks": ["Single points in VASP on structures from one r²SCAN trajectory for each member, counted from the slab at rest and the projectile far away. All the methods share those structures, and what an impact leaves is partly chance, so their agreement doesn't make a jump between members a trend. No such energy has been checked against a measurement."], "members": [{"member": "a point 0.1 Å from the highest Si atom", "note": "Its own record lists a doubt.", "r²SCAN": 12.47, "r²SCAN+rVV10": 12.32, "PBEsol": 11.96, "RPBE": 13.05, "HSE06": 12.56}, {"member": "a point 0.1 Å from the highest atom, which is Ge", "note": "Its own record lists a doubt.", "r²SCAN": 15.81, "r²SCAN+rVV10": 15.67, "PBEsol": 15.12, "RPBE": 16.24}, {"member": "a point 0.1 Å from the middle of the widest gap between the top atoms", "r²SCAN": 15.56, "r²SCAN+rVV10": 15.34, "PBEsol": 14.47, "RPBE": 16.08}, {"member": "point 1 of an evenly scattered sequence", "r²SCAN": 11.71, "r²SCAN+rVV10": 11.56, "PBEsol": 11.09, "RPBE": 12.14}, {"member": "point 2 of an evenly scattered sequence", "note": "Its own record lists a doubt.", "r²SCAN": 17.54, "r²SCAN+rVV10": 17.31, "PBEsol": 16.3, "RPBE": 18.09, "HSE06": 17.7}], "agreement": {"margin": 0.2, "all methods": {"on_each_member's_sign": {"agree": 5, "disagree": 0}, "on_each_pair's_order": {"agree": 9, "disagree": 0, "too_close_to_tell": 1}}, "r²SCAN+rVV10 against r²SCAN": {"on_each_member's_sign": {"agree": 5, "disagree": 0}, "on_each_pair's_order": {"agree": 10, "disagree": 0}, "mean_difference": -0.178, "mean_absolute_difference_as_percent_of_the_mean_size": 1.2, "mean_absolute_difference_in_changes_between_members_as_percent_of_their_mean_size": 1.7}, "PBEsol against r²SCAN": {"on_each_member's_sign": {"agree": 5, "disagree": 0}, "on_each_pair's_order": {"agree": 10, "disagree": 0}, "mean_difference": -0.83, "mean_absolute_difference_as_percent_of_the_mean_size": 5.7, "mean_absolute_difference_in_changes_between_members_as_percent_of_their_mean_size": 12.9}, "RPBE against r²SCAN": {"on_each_member's_sign": {"agree": 5, "disagree": 0}, "on_each_pair's_order": {"agree": 9, "disagree": 0, "too_close_to_tell": 1}, "mean_difference": 0.502, "mean_absolute_difference_as_percent_of_the_mean_size": 3.4, "mean_absolute_difference_in_changes_between_members_as_percent_of_their_mean_size": 2.8}, "HSE06 against r²SCAN": {"on_each_member's_sign": {"agree": 2, "disagree": 0}, "on_each_pair's_order": {"agree": 1, "disagree": 0}, "mean_difference": 0.125, "mean_absolute_difference_as_percent_of_the_mean_size": 0.8, "mean_absolute_difference_in_changes_between_members_as_percent_of_their_mean_size": 1.4}}}, {"quantity": "the lasting energy of the relaxed slab and of all that left it, in eV", "methods_and_checks": ["Single points in VASP on structures from one r²SCAN trajectory for each member, counted from the slab at rest and the projectile far away. All the methods share those structures, and what an impact leaves is partly chance, so their agreement doesn't make a jump between members a trend. No such energy has been checked against a measurement. The periodic cells are small, which can change what leaves and the damage. Such cells were tested against much larger ones with Ar, on a learned potential. Where either cell lost an atom off its top, both lost as many in about 70%. The counts of broken bonds differed by 28% of their mean. Bonds are judged by distance."], "members": [{"member": "a point 0.1 Å from the highest Si atom", "note": "One k-point couples the damage to its periodic images, so each method's value includes +0.88 eV, by which a shifted 2×2 mesh changes r²SCAN's on the same structures. Its own record lists a doubt.", "r²SCAN": 6.15, "r²SCAN+rVV10": 6.11, "PBEsol": 5.07, "RPBE": 5.09}, {"member": "a point 0.1 Å from the highest atom, which is Ge", "note": "One k-point couples the damage to its periodic images, so each method's value includes +0.33 eV, by which a shifted 2×2 mesh changes r²SCAN's on the same structures. Its own record lists a doubt.", "r²SCAN": 3.47, "r²SCAN+rVV10": 3.4, "PBEsol": 2.88, "RPBE": 3.05}, {"member": "a point 0.1 Å from the middle of the widest gap between the top atoms", "note": "One k-point couples the damage to its periodic images, so each method's value includes +0.05 eV, by which a shifted 2×2 mesh changes r²SCAN's on the same structures.", "r²SCAN": 0.05, "r²SCAN+rVV10": 0.05, "PBEsol": 0.02, "RPBE": 0.1}, {"member": "point 1 of an evenly scattered sequence", "note": "One k-point couples the damage to its periodic images, so each method's value includes +0.29 eV, by which a shifted 2×2 mesh changes r²SCAN's on the same structures.", "r²SCAN": 1.65, "r²SCAN+rVV10": 1.64, "PBEsol": 1.51, "RPBE": 1.35}, {"member": "point 2 of an evenly scattered sequence", "note": "The impact reaches the slab's back, so the slab wasn't relaxed. Its own record lists a doubt."}], "agreement": {"margin": 0.3, "all methods": {"on_each_member's_sign": {"agree": 3, "disagree": 0, "too_close_to_tell": 1}, "on_each_pair's_order": {"agree": 6, "disagree": 0}}, "r²SCAN+rVV10 against r²SCAN": {"on_each_member's_sign": {"agree": 3, "disagree": 0, "too_close_to_tell": 1}, "on_each_pair's_order": {"agree": 6, "disagree": 0}, "mean_difference": -0.03, "mean_absolute_difference_as_percent_of_the_mean_size": 1.1, "mean_absolute_difference_in_changes_between_members_as_percent_of_their_mean_size": 1.2}, "PBEsol against r²SCAN": {"on_each_member's_sign": {"agree": 3, "disagree": 0, "too_close_to_tell": 1}, "on_each_pair's_order": {"agree": 6, "disagree": 0}, "mean_difference": -0.46, "mean_absolute_difference_as_percent_of_the_mean_size": 16.3, "mean_absolute_difference_in_changes_between_members_as_percent_of_their_mean_size": 17.9}, "RPBE against r²SCAN": {"on_each_member's_sign": {"agree": 3, "disagree": 0, "too_close_to_tell": 1}, "on_each_pair's_order": {"agree": 6, "disagree": 0}, "mean_difference": -0.433, "mean_absolute_difference_as_percent_of_the_mean_size": 16.2, "mean_absolute_difference_in_changes_between_members_as_percent_of_their_mean_size": 17.1}}}]}